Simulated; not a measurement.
{"material": "Pn-3m Ag₂O(110) on Fm-3m K₂PdCl₆(110)", "family": "junctions of semiconductors and insulators", "design": {"substrate": "K2PdCl6", "film": "Ag2O", "fit": 1}, "method": "One abrupt interface between two stoichiometric slabs in vacuum, at 0 K, with the film strained to the substrate. Indices are on the axes of each space group's standard setting. Each crystal was relaxed beforehand in r²SCAN+rVV10 in VASP. The learned potential PET-MAD ranked its faces and endings, and with D3 chose the arrangement, and but for magnetic metals and some other magnets set the film's thinning and inner displacements and each slab's far face, which DFT holds as they are. r²SCAN+rVV10 in our DFT code (PAW, 480 eV, dipole correction) relaxed up to 6 Å on each side of the interface, and the same atoms of each slab alone, for up to three pairs of endings. The values are those of the pair with the highest work of separation less the cost of its two cuts, which is the potential's less what the bare slabs gain in DFT. Band edges are those of the unstrained bulk crystals in HSE06, plus any spin–orbit shift from r²SCAN in VASP, lined up by the atoms' potentials in each slab's middle, and followed to the interface along any field there.", "check_against_measurements": {"summary": "The valence offsets were compared with published measurements on 103 pairs, whatever face was measured, and the conduction offsets on 40, many of them derived from measured gaps. They were 0.91 and 0.93 eV off (root mean square). Half of the valence offsets were within 0.38 eV, but 19 missed by over 1 eV, and the worst by 3.9 eV. Sorted afterwards, those with a face that is said to be made neutral by a partly filled plane, or with a warning of a field, did no better than predicting no change, and those with a gap of over 6 eV were about 1.2 eV off. The work and the dipole are unchecked. About a fifth of the library was added after this comparison: most of its magnets, ordered alloys and semimetals, every crystal of over 24 atoms, and those with Pr, Nd or a noble gas.", "properties": {"valence offset": {"bar": "missed, with a mean error in a change of 0.92 eV, against a bar of 0.35 and 1.76 for predicting no change", "least_change_taken_as_resolved": "0.95 eV"}, "conduction offset": {"bar": "missed, with a mean error in a change of 0.70 eV, against a bar of 0.35 and 1.42 for predicting no change", "least_change_taken_as_resolved": "0.95 eV"}}}, "known_limit": "Our DFT code often warns that a k-mesh, which is shifted off Γ, lacks the crystal's symmetry. For 107 bulk crystals with that warning, the HSE06 gaps were within 0.1 eV of VASP's. Its effect on the slabs is untested.", "warnings": ["Nothing tests how far the two crystals would react in time, or whether this interface could be grown. Other faces, endings or oxygen contents can give very different values."], "caution": "Some of these results are doubtful; see the notes after them.", "substrate": {"formula": "K2PdCl6", "space_group": "Fm-3m", "lattice_lengths_A": [9.62, 9.62, 9.62], "face": "(110)", "cells_in_the_ending": 1, "outer_planes_before_relaxing": "Cl₂, K₂PdCl₂ at 1.6 Å (the cut goes through a plane of Cl₄, and leaves it partly filled, with Cl₂)", "on_the_relaxed_bare_face": "each element's outermost atom lies at a depth of 0.0 Å for Cl, 1.6 Å for Pd and 1.8 Å for K", "hse06_gap_eV": 2.14, "r2scan_rvv10_gap_without_spin_orbit_coupling_eV": 1.23, "spin_orbit_coupling_included": true, "bare_ionisation_energy_eV": 8.21, "bare_electron_affinity_eV": 6.07}, "film": {"formula": "Ag2O", "space_group": "Pn-3m", "lattice_lengths_A": [4.729, 4.729, 4.729], "face": "(110)", "cells_in_the_ending": 1, "outer_planes_before_relaxing": "Ag, Ag₂O₂ at 1.7 Å (the cut goes through a plane of Ag₂, and leaves it partly filled, with Ag)", "on_the_relaxed_bare_face": "each element's outermost atom lies at a depth of 0.0 Å for Ag and 0.3 Å for O", "note": "The lattice lengths are the unstrained crystal's, and the bare levels the strained film's.", "hse06_gap_eV": 1.03, "r2scan_rvv10_gap_without_spin_orbit_coupling_eV": 0.24, "spin_orbit_coupling_included": true, "bare_ionisation_energy_eV": 5.49, "bare_electron_affinity_eV": 4.46}, "fit": "2 cells of Ag₂O(110) on 1 of K₂PdCl₆(110), with [1-10] along [1-10], in 65.4 Å² and 147 atoms; the film is strained by +1.7% and +1.7% in the plane and −3.5% along its normal", "values": {"valence_offset_eV": 1.09, "conduction_offset_eV": -0.02, "work_of_separation_J_per_m2": 0.57, "shortest_distance_across_A": 2.33, "interface_dipole_eV": -1.63, "alignment": "between types I and II, as the two conduction edges are nearly level"}, "standard_errors": {}, "definitions": {"valence_offset_eV": "The film's valence edge less the substrate's.", "conduction_offset_eV": "The film's conduction edge less the substrate's.", "work_of_separation_J_per_m2": "The energy to part the interface into two relaxed slabs, with the film still strained.", "shortest_distance_across_A": "The shortest distance between an atom of the substrate and one of the film.", "interface_dipole_eV": "How far joining raises the film's levels against the substrate's, from where a common vacuum level puts them."}, "search": ["the learned potential PET-MAD, with D3's dispersion, relaxed 32 placings, and has a work of separation of 0.65 J/m² for this one", "K₂PdCl₆ ends, before relaxing and in one cell of its face, in Cl₂, K₂PdCl₂ at 1.6 Å (the cut goes through a plane of Cl₄, and leaves it partly filled, with Cl₂)", "Ag₂O ends, before relaxing and in one cell of its face, in Ag, Ag₂O₂ at 1.7 Å (the cut goes through a plane of Ag₂, and leaves it partly filled, with Ag)"], "other_endings": [], "bonding": "shortest distance across 2.33 Å (Ag–Cl, the film's atom first); contacts within 1.17 times their covalent radii and 0.7 Å of both atoms' shortest: Ag–Cl 10.7 per nm² at 2.33–2.78 Å", "structure": {"cell_A": [[6.802, 0.0, 0.0], [0.0, 9.62, 0.0], [0.0, 0.0, 60.48]], "symbols": "Cl Cl K K Pd Cl Cl Cl Cl Cl Cl K K Pd Cl Cl Cl Cl Cl Cl K K Pd Cl Cl Cl Cl Cl Cl K K Pd Cl Cl Cl Cl Cl Cl K K Pd Cl Cl Cl Cl Cl Cl K K Pd Cl Cl Cl Cl Cl Cl K K Pd Cl Cl Cl Cl Ag Ag Ag O O Ag Ag Ag Ag O O Ag Ag Ag Ag O O Ag Ag Ag Ag O O Ag Ag Ag Ag O O Ag Ag Ag Ag O O Ag Ag Ag Ag O O Ag Ag Ag Ag O O Ag Ag Ag Ag O O Ag Ag Ag Ag O O Ag Ag Ag Ag O O Ag Ag Ag Ag O O Ag Ag Ag Ag O O Ag Ag Ag Ag O O Ag", "substrate_atoms": 63, "positions_from_the_learned_potential_A": [[5.13, 9.61, 7.39], [1.66, 9.62, 7.38], [3.4, 2.22, 9.17], [3.4, 7.41, 9.17], [6.8, 0.0, 8.98], [6.8, 7.3, 9.01], [6.8, 2.33, 9.0], [1.62, 0.0, 10.66], [5.18, 0.0, 10.67], [1.77, 4.81, 10.72], [5.02, 4.81, 10.72], [6.8, 7.23, 12.41], [6.8, 2.4, 12.41], [3.4, 4.81, 12.39], [3.4, 2.49, 12.42], [3.4, 7.13, 12.41], [5.04, 4.81, 14.04], [1.76, 4.81, 14.04], [5.16, 0.0, 14.15], [1.64, 0.0, 14.15], [3.4, 2.4, 15.8], [3.4, 7.22, 15.8], [0.0, 0.0, 15.8], [0.0, 7.3, 15.8], [0.0, 2.32, 15.8], [1.64, 0.0, 17.44], [5.16, 0.0, 17.44], [1.76, 4.81, 17.56], [5.04, 4.81, 17.56], [0.0, 7.22, 19.2], [0.0, 2.4, 19.2], [3.4, 4.81, 19.2], [3.4, 2.49, 19.2], [3.4, 7.13, 19.2], [5.04, 4.81, 20.84], [1.76, 4.81, 20.84], [5.16, 0.0, 20.96], [1.64, 0.0, 20.96], [3.4, 2.4, 22.6], [3.4, 7.22, 22.6], [0.0, 0.0, 22.6], [0.0, 7.3, 22.6], [0.0, 2.32, 22.6], [1.64, 0.0, 24.24], [5.16, 0.0, 24.24], [1.76, 4.81, 24.36], [5.04, 4.81, 24.36], [6.8, 7.24, 26.0], [0.0, 2.4, 25.93], [3.4, 4.75, 26.01], [3.4, 2.45, 25.91], [3.4, 7.08, 26.1], [5.03, 4.68, 27.69], [1.77, 4.67, 27.68], [5.19, 0.14, 27.71], [1.62, 0.16, 27.73], [3.4, 2.35, 29.46], [3.37, 7.31, 29.29], [6.79, 0.01, 29.34], [0.01, 6.9, 29.54], [6.74, 3.23, 30.45], [1.75, 9.6, 30.9], [5.01, 9.57, 30.87], [6.65, 2.31, 53.1], [1.68, 4.07, 52.26], [4.83, 4.07, 52.26], [6.66, 0.2, 52.54], [3.26, 2.79, 52.4], [3.26, 1.51, 50.82], [6.68, 1.1, 50.59], [4.97, 3.77, 49.15], [1.58, 3.77, 49.15], [3.27, 0.16, 49.23], [6.67, 2.6, 49.12], [6.67, 1.32, 47.54], [3.27, 1.32, 47.53], [1.57, 3.72, 45.92], [4.97, 3.72, 45.92], [6.67, 0.06, 45.92], [3.27, 2.58, 45.92], [3.27, 1.32, 44.31], [6.67, 1.32, 44.3], [4.97, 3.72, 42.7], [1.57, 3.72, 42.69], [3.27, 0.06, 42.69], [6.67, 2.58, 42.7], [6.67, 1.32, 41.08], [3.27, 1.32, 41.08], [1.57, 3.72, 39.47], [4.97, 3.72, 39.47], [6.67, 0.06, 39.47], [3.27, 2.58, 39.47], [3.27, 1.32, 37.85], [6.67, 1.32, 37.85], [4.99, 3.79, 36.25], [1.6, 3.78, 36.24], [3.29, 0.21, 36.12], [6.69, 2.64, 36.29], [6.71, 1.07, 34.93], [3.33, 1.33, 34.36], [1.71, 3.59, 33.17], [5.0, 3.59, 33.18], [6.74, 9.23, 33.54], [3.36, 2.5, 32.69], [6.75, 1.51, 32.21], [6.65, 7.12, 53.1], [1.68, 8.88, 52.26], [4.83, 8.88, 52.26], [6.66, 5.01, 52.54], [3.26, 7.6, 52.4], [3.26, 6.32, 50.82], [6.68, 5.91, 50.59], [4.97, 8.58, 49.15], [1.58, 8.58, 49.15], [3.27, 4.97, 49.23], [6.67, 7.41, 49.12], [6.67, 6.13, 47.54], [3.27, 6.13, 47.53], [1.57, 8.53, 45.92], [4.97, 8.53, 45.92], [6.67, 4.87, 45.92], [3.27, 7.39, 45.92], [3.27, 6.13, 44.31], [6.67, 6.13, 44.3], [4.97, 8.53, 42.7], [1.57, 8.53, 42.69], [3.27, 4.87, 42.69], [6.67, 7.39, 42.7], [6.67, 6.13, 41.08], [3.27, 6.13, 41.08], [1.57, 8.53, 39.47], [4.97, 8.53, 39.47], [6.67, 4.87, 39.47], [3.27, 7.39, 39.47], [3.27, 6.13, 37.85], [6.67, 6.13, 37.85], [4.96, 8.63, 36.25], [1.61, 8.63, 36.25], [3.29, 4.95, 36.18], [6.69, 7.51, 36.36], [6.72, 6.15, 34.81], [3.33, 5.92, 34.33], [1.66, 8.08, 33.15], [5.02, 8.09, 33.16], [6.76, 4.69, 33.4], [3.34, 6.99, 32.62], [6.78, 5.8, 31.59]], "relaxed_positions_A": [[5.13, 9.61, 7.39], [1.66, 9.62, 7.38], [3.4, 2.22, 9.17], [3.4, 7.41, 9.17], [6.8, 0.0, 8.98], [6.8, 7.3, 9.01], [6.8, 2.33, 9.0], [1.62, 0.0, 10.66], [5.18, 0.0, 10.67], [1.77, 4.81, 10.72], [5.02, 4.81, 10.72], [6.8, 7.23, 12.41], [6.8, 2.4, 12.41], [3.4, 4.81, 12.39], [3.4, 2.49, 12.42], [3.4, 7.13, 12.41], [5.04, 4.81, 14.04], [1.76, 4.81, 14.04], [5.16, 0.0, 14.15], [1.64, 0.0, 14.15], [3.4, 2.4, 15.8], [3.4, 7.22, 15.8], [0.0, 0.0, 15.8], [0.0, 7.3, 15.8], [0.0, 2.32, 15.8], [1.64, 0.0, 17.44], [5.16, 0.0, 17.44], [1.76, 4.81, 17.56], [5.04, 4.81, 17.56], [0.0, 7.22, 19.2], [0.0, 2.4, 19.2], [3.4, 4.81, 19.2], [3.4, 2.49, 19.2], [3.4, 7.13, 19.2], [5.04, 4.81, 20.84], [1.76, 4.81, 20.84], [5.16, 0.0, 20.96], [1.64, 0.0, 20.96], [3.4, 2.4, 22.6], [3.4, 7.22, 22.6], [0.0, 0.0, 22.6], [0.0, 7.3, 22.6], [0.0, 2.32, 22.6], [1.64, 0.0, 24.24], [5.16, 0.0, 24.24], [1.76, 4.81, 24.36], [5.04, 4.81, 24.36], [6.8, 7.23, 26.0], [0.0, 2.4, 25.91], [3.4, 4.77, 26.02], [3.4, 2.46, 25.95], [3.4, 7.1, 26.07], [5.03, 4.72, 27.68], [1.77, 4.72, 27.68], [5.19, 0.11, 27.69], [1.62, 0.12, 27.72], [3.4, 2.38, 29.4], [3.38, 7.35, 29.28], [6.79, 0.04, 29.32], [0.01, 6.93, 29.61], [6.75, 3.36, 30.43], [1.74, 9.71, 30.9], [5.01, 9.67, 30.87], [6.67, 2.28, 53.07], [1.7, 4.04, 52.22], [4.85, 4.04, 52.22], [6.68, 0.18, 52.5], [3.27, 2.77, 52.36], [3.28, 1.48, 50.78], [6.69, 1.07, 50.56], [4.99, 3.75, 49.11], [1.6, 3.75, 49.12], [3.29, 0.13, 49.19], [6.69, 2.57, 49.09], [6.69, 1.29, 47.5], [3.29, 1.29, 47.5], [1.58, 3.7, 45.89], [4.99, 3.7, 45.89], [6.69, 0.03, 45.89], [3.29, 2.55, 45.89], [3.29, 1.29, 44.27], [6.69, 1.29, 44.27], [4.99, 3.7, 42.66], [1.58, 3.7, 42.66], [3.29, 0.03, 42.66], [6.69, 2.55, 42.66], [6.69, 1.29, 41.05], [3.29, 1.29, 41.04], [1.58, 3.7, 39.43], [4.99, 3.7, 39.43], [6.69, 0.03, 39.43], [3.29, 2.55, 39.43], [3.29, 1.29, 37.82], [6.69, 1.29, 37.82], [4.99, 3.76, 36.25], [1.6, 3.76, 36.25], [3.29, 0.19, 36.08], [6.69, 2.61, 36.25], [6.71, 1.06, 34.88], [3.33, 1.33, 34.35], [1.71, 3.58, 33.2], [5.02, 3.58, 33.21], [6.74, 9.19, 33.49], [3.36, 2.5, 32.67], [6.75, 1.57, 32.15], [6.67, 7.09, 53.07], [1.7, 8.85, 52.22], [4.85, 8.85, 52.22], [6.68, 4.99, 52.5], [3.27, 7.58, 52.36], [3.28, 6.29, 50.78], [6.69, 5.88, 50.56], [4.99, 8.56, 49.11], [1.6, 8.56, 49.12], [3.29, 4.94, 49.19], [6.69, 7.38, 49.09], [6.69, 6.1, 47.5], [3.29, 6.1, 47.5], [1.58, 8.51, 45.89], [4.99, 8.51, 45.89], [6.69, 4.84, 45.89], [3.29, 7.36, 45.89], [3.29, 6.1, 44.27], [6.69, 6.1, 44.27], [4.99, 8.51, 42.66], [1.58, 8.51, 42.66], [3.29, 4.84, 42.66], [6.69, 7.36, 42.66], [6.69, 6.1, 41.05], [3.29, 6.1, 41.04], [1.58, 8.51, 39.43], [4.99, 8.51, 39.43], [6.69, 4.84, 39.43], [3.29, 7.36, 39.43], [3.29, 6.1, 37.82], [6.69, 6.1, 37.82], [4.96, 8.61, 36.22], [1.63, 8.61, 36.22], [3.29, 4.93, 36.15], [6.69, 7.53, 36.37], [6.72, 6.17, 34.82], [3.33, 5.9, 34.32], [1.62, 8.03, 33.11], [5.05, 8.03, 33.12], [6.76, 4.68, 33.43], [3.34, 6.97, 32.59], [6.79, 5.81, 31.65]], "largest_force_eV_per_A": 0.03}, "notes_on_the_results": {"warnings": ["K₂PdCl₆'s bare levels, and so the dipole, are those of its partly filled plane, and may be far from a real surface's. So may the line-up, where the crystals hardly bond.", "Ag₂O's bare levels, and so the dipole, are those of its partly filled plane, and may be far from a real surface's. So may the line-up, where the crystals hardly bond.", "The joined cell has next to no gap in r²SCAN, so the offsets depend on how the states there are filled.", "The joined cell has rearranged, moving an atom of Cl in K₂PdCl₆ by 1.5 Å, and another search could end elsewhere.", "The crystals have begun to react or mix, and the values include that. These atoms have lost at least half of their shortest bonds to their own crystal, and are bonded to the other: 1 Cl of K₂PdCl₆ (from Pd to Ag).", "Alone, the slab of Ag₂O has rearranged, moving an atom of Ag by 2.1 Å. Its bare levels are that slab's, and the work is measured against it."]}, "run_times": ["structure search with the learned potential PET-MAD and D3 (147 atoms): 366 s on 16 vCPUs (AMD EPYC).", "r²SCAN+rVV10 potentials and edges of a bulk crystal in our DFT code, 2 runs (6 to 9 atoms): 4 to 6 s each on 16 vCPUs (AMD EPYC).", "HSE06 band edges of a bulk crystal in our DFT code, 2 runs (6 to 9 atoms): 6 to 10 s each on 16 vCPUs (AMD EPYC).", "r²SCAN+rVV10 relaxation of a slab in our DFT code, 3 runs (63 to 147 atoms): 35 to 902 s each on 16 vCPUs (AMD EPYC, Intel Xeon).", "r²SCAN+rVV10 single point of a slab in our DFT code, 3 runs (63 to 147 atoms): 53 to 160 s each on 16 vCPUs (AMD EPYC, Intel Xeon)."]}